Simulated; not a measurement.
{"formula": "FrCu3O2", "space_group": "P-3m1", "property": "orbital make-up of the electronic states", "method": {"name": "r²SCAN, with Löwdin's projections of the states", "program": "our DFT code", "known_error": "In our tests on 61 crystals, our DFT code and VASP agreed within 0.05 eV on a centre and 1 point on a share nine times in ten, but another choice of orbitals often changes a share by 10 to 60% of itself, and typically moves a centre by 0.1 eV, or by 0.3 for an early metal's d and 0.7 for a metal's p."}, "notes": ["Our DFT code projects the states on free atoms' orbitals, made orthogonal by Löwdin's method, and our own script averages over energy, so counts and shares are approximate.", "A shell's centre is the mean energy of the middle 80% of its filled states, over all its element's atoms, and its marks are the means around their 10% and 90% points. Its count includes its share of the bonds, so a formally empty shell has one too.", "What a shell has below the lowest energy that is counted, as in the 2s bands of N, O and F, is left out, so its count can be short.", "Energies are from the valence-band top, and states are counted down to −12 eV. A shell may have gaps between its marks, so its centre is a mean and needn't be a level. Weight in a distant band can pull a mark far out, and the centre too.", "The shares of the highest filled and the lowest empty state are means over any states that are degenerate with them. Those within 0.3 eV can differ, since a flatter band nearby can outweigh that state.", "The values leave out spin–orbit coupling.", "The remaining notes are on the crystal's structure and ground state.", "Nearly all the compounds of Fr from which the hull is built are copies of like elements' compounds, so a missing competing phase is likelier than usual.", "r²SCAN puts Cu's and Ag's filled d levels too high, so such a compound's gap is typically 0.8 to 1.5 eV too narrow, and can close."], "caution": "Some of these results are doubtful; see the notes after them.", "values": {"filled_shells": {"Cu 3d": {"electrons_per_atom": 9.6, "centre_eV": -2.29, "lower_mark_eV": -4.4, "upper_mark_eV": -1.2}, "O 2p": {"electrons_per_atom": 5.1, "centre_eV": -4.76, "lower_mark_eV": -6.3, "upper_mark_eV": -1.3}}, "shares_within_0.3_eV_of_the_valence_band_top_percent": {"Cu 3d": 64, "O 2p": 23, "the rest": 13}, "shares_within_0.3_eV_of_the_conduction_band_bottom_percent": {"Cu 3d": 24, "O 2p": 14, "the rest": 63}, "shares_of_the_highest_filled_state_percent": {"Cu 3d": 64, "O 2p": 26, "the rest": 10}, "shares_of_the_lowest_empty_state_percent": {"Cu 3d": 34, "O 2p": 13, "the rest": 53}}, "structure": {"cell": {"a": 5.133, "c": 5.705}, "sites": [["Fr", "1a", 0, 0, 0], ["Cu", "3f", 0.5, 0, 0.5], ["O", "2d", "1/3", "2/3", 0.3106]], "relaxed_in": "r²SCAN", "starting_structure": "a guess, made by putting other elements into another crystal's structure, with its cell estimated from like compounds, by learned potentials and a fit to DFT's volumes"}, "ground_state": {"method": "r²SCAN", "program": "our DFT code", "energy_above_hull_meV_per_atom": 0, "magnetic_order": "none"}, "notes_on_the_results": {"notes": ["The rest of the states lies in shells that aren't named, such as most elements' outer s, or in no orbital, as between the atoms. At the conduction-band bottom it is so large that the named shells are a poor description. Most metals' empty p shells aren't projected on, so their neighbours' counts and shares take in part of that weight."]}, "run_times": {"this_property": ["Our DFT code, r²SCAN single point with density of states (6 atoms, 180 k-points, 1,690-point k-mesh for the density of states): 34 s on 4 vCPUs (Intel Xeon)."]}}